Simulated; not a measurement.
{"formula": "Fr2TlRhF6", "space_group": "Fm-3m", "property": "effective masses", "method": {"name": "r²SCAN without spin–orbit coupling or phonons, as the bare bands' conductivity masses, averaged over each edge's carriers at 300 K", "program": "The DFT code and BoltzTraP2 26.3.1"}, "notes": ["The distance to the next band is the least at one k-point, among the states within 0.1 eV of the edge.", "Spin–orbit coupling on its heavy atoms can change the masses markedly.", "Spin–orbit coupling splits a degenerate valence top, and in our tests on nine cubic crystals made the holes' density-of-states mass 1.8 times lighter.", "Values are capped at 50 mₑ. A heavier mass is only rough, and the interpolation's noise can make it far too light.", "Coordinates of k are in the reciprocal axes of the conventional cell.", "The remaining notes are on the crystal's structure and ground state.", "Nearly all the compounds of Fr from which the hull is built are copies of like elements' compounds, so a missing competing phase is likelier than usual.", "In our tests on compounds of Rh, Ir, Pd, Pt or Au with oxygen or a halogen, the gap in r²SCAN was typically 30 to 50% narrower than HSE06's, which may itself be too wide.", "With spin–orbit coupling a gap in r²SCAN is usually too narrow, so it needn't be nearer the real one than the gap without."], "caution": "Some of these results are doubtful; see the notes after them.", "structure": {"cell": {"a": 9.306}, "sites": [["Fr", "8c", 0.25, 0.25, 0.25], ["Tl", "4a", 0, 0, 0], ["Rh", "4b", 0.5, 0.5, 0.5], ["F", "24e", 0.2855, 0, 0]], "relaxed_in": "r²SCAN", "starting_structure": "a guess, made by putting other elements into another crystal's structure, with its cell estimated from like compounds, by learned potentials and a fit to DFT's volumes"}, "values": {"electron_mass_mₑ": 1.4, "electron_density_of_states_mass_mₑ": 11, "effective_density_of_conduction_states_at_300_K_per_cm3": 9.2e+20, "conduction_bottom_at": "near k = (0.48, 0.48, 0.01)", "distance_to_the_next_conduction_band_eV": 0.0, "hole_mass_mₑ": "over 50", "hole_density_of_states_mass_mₑ": "over 50", "valence_top_at": "X", "distance_to_the_next_valence_band_eV": 0.0}, "ground_state": {"method": "r²SCAN", "program": "dft", "energy_above_hull_meV_per_atom": 0, "magnetic_order": "none"}, "notes_on_the_results": {"notes": ["Holes, whose edge lies at X: 67 mₑ in all directions. Their density-of-states mass, with all bands and valleys, is 59 mₑ. Two bands meet at the edge, to within 5 meV.", "HSE06 puts the valence top at Γ, so the holes' masses may differ from these.", "A check of the slopes at some points suggests that the interpolation makes the holes about 9% too heavy."], "on_the_method": {"known_error": "We have no test on bands as narrow as its holes', whose masses depend strongly on the functional, and whose real carriers often hop as small polarons."}}, "run_times": {"this_property": ["r²SCAN single point with band energies, 3 runs (10 atoms, 4×4×4 k-mesh): from 8 s (bands at 1 k-point) to 10 s (bands at 20 k-points) on 4 vCPUs, summing to 27 s.", "r²SCAN single point with band energies, 4 runs (10 atoms, 4×4×4 k-mesh): from 6 s (bands at 124 k-points) to 18 s (bands at 320 k-points) on 16 vCPUs, summing to 51 s.", "BoltzTraP2, band interpolation and Boltzmann transport (10 atoms, 5 bands, 418 irreducible k-points): 18 s on 4 vCPUs (AMD EPYC).", "Together these used 17 vCPU-minutes."]}}